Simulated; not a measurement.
{"material": "Ia-3d Y₃Al₅O₁₂(110) on F-43m InAs(110)", "family": "junctions of semiconductors and insulators", "design": {"substrate": "InAs", "film": "Y3Al5O12", "fit": 1}, "method": "One abrupt interface between two stoichiometric slabs in vacuum, at 0 K, with the film strained to the substrate. Indices are on the axes of each space group's standard setting. Each crystal was relaxed beforehand in r²SCAN+rVV10 in VASP. The learned potential PET-MAD ranked its faces and endings, and with D3 chose the arrangement, and but for magnetic metals and some other magnets set the film's thinning and inner displacements and each slab's far face, which DFT holds as they are. r²SCAN+rVV10 in our DFT code (PAW, 480 eV, dipole correction) relaxed up to 6 Å on each side of the interface, and the same atoms of each slab alone, for up to three pairs of endings. The values are those of the pair with the highest work of separation less the cost of its two cuts, which is the potential's less what the bare slabs gain in DFT. That pair's bare film is then compared, by its shape, with a table, made once beforehand, of the substrates that this library's calculations relaxed for the same cut of its face. Here the most like of them lies clearly above the lowest in a cell that tiles this one, of those with no more paired anions. So the film is also started from that lowest slab, strained to fit, and relaxed and run in the same way as the search's. It ends 0.23 J/m² lower, so the work of separation, the film's bare levels and the dipole are that film's. The field that carries the film's band edges to the interface in the joined cell is still fitted with the search's own film. Band edges are those of the unstrained bulk crystals in HSE06, plus any spin–orbit shift, lined up by the atoms' potentials in each slab's middle, and followed to the interface along any field there. The spin–orbit shifts of InAs are HSE06's own, on that build. They're how far the whole zone's edges move, against the mean potential, when the coupling is turned on. The spin–orbit shifts of Y₃Al₅O₁₂ are from r²SCAN in VASP.", "check_against_measurements": {"summary": "The valence offsets were compared with published measurements on 103 pairs, whatever face was measured, and the conduction offsets on 40, many of them derived from measured gaps. They were 0.91 and 0.93 eV off (root mean square). Half of the valence offsets were within 0.38 eV, but 19 missed by over 1 eV, and the worst by 3.9 eV. Sorted afterwards, those with a face that is said to be made neutral by a partly filled plane, or with a warning of a field, did no better than predicting no change, and those with a gap of over 6 eV were about 1.2 eV off. The work and the dipole are unchecked. About a fifth of the library was added after this comparison: most of its magnets, ordered alloys and semimetals, every crystal of over 24 atoms, and those with Pr, Nd or a noble gas.", "properties": {"valence offset": {"bar": "missed, with a mean error in a change of 0.92 eV, against a bar of 0.35 and 1.76 for predicting no change", "least_change_taken_as_resolved": "0.95 eV"}, "conduction offset": {"bar": "missed, with a mean error in a change of 0.70 eV, against a bar of 0.35 and 1.42 for predicting no change", "least_change_taken_as_resolved": "0.95 eV"}}}, "known_limit": "Our DFT code often warns that a k-mesh, which is shifted off Γ, lacks the crystal's symmetry. For 107 bulk crystals with that warning, the HSE06 gaps were within 0.1 eV of VASP's. Its effect on the slabs is untested.", "warnings": ["Only those faces of Y₃Al₅O₁₂ that have small cells were tried, so it may have one of lower energy.", "Nothing tests how far the two crystals would react in time, or whether this interface could be grown. Other faces, endings or oxygen contents can give very different values."], "caution": "Some of these results are doubtful; see the notes after them.", "substrate": {"formula": "InAs", "space_group": "F-43m", "lattice_lengths_A": [6.088, 6.088, 6.088], "face": "(110)", "cells_in_the_ending": 1, "outer_planes_before_relaxing": "InAs, InAs at 2.2 Å", "on_the_relaxed_bare_face": "each element's outermost atom lies at a depth of 0.0 Å for As and 0.7 Å for In", "hse06_gap_eV": 0.27, "r2scan_rvv10_gap_without_spin_orbit_coupling_eV": 0.12, "spin_orbit_coupling_included": true, "bare_ionisation_energy_eV": 5.11, "bare_electron_affinity_eV": 4.83}, "film": {"formula": "Y3Al5O12", "space_group": "Ia-3d", "lattice_lengths_A": [11.98, 11.98, 11.98], "face": "(110)", "cells_in_the_ending": 1, "outer_planes_before_relaxing": "O, YAl at 0.4 Å, O₃ at 1.0 Å, Y₂Al₂O₄ at 1.6 Å (the cut goes through a plane of O₄, and leaves it partly filled, with O)", "on_the_relaxed_bare_face": "each element's outermost atom lies at a depth of 0.0 Å for O, 0.6 Å for Y and 0.6 Å for Al", "note": "The lattice lengths are the unstrained crystal's, and the bare levels the strained film's.", "hse06_gap_eV": 6.25, "r2scan_rvv10_gap_without_spin_orbit_coupling_eV": 5.06, "spin_orbit_coupling_included": true, "bare_ionisation_energy_eV": 7.52, "bare_electron_affinity_eV": 1.27}, "fit": "1 cell of Y₃Al₅O₁₂(110) on 4 of InAs(110), with [1-11] along [1-1-1], in 104.8 Å² and 288 atoms; the film is strained by +1.6% and +1.6% in the plane and −0.9% along its normal", "values": {"valence_offset_eV": -3.14, "conduction_offset_eV": 2.83, "work_of_separation_J_per_m2": 0.78, "shortest_distance_across_A": 2.13, "interface_dipole_eV": -0.73, "alignment": "straddling (type I), with the lower conduction edge in InAs and the higher valence edge in InAs"}, "standard_errors": {}, "definitions": {"valence_offset_eV": "The film's valence edge less the substrate's.", "conduction_offset_eV": "The film's conduction edge less the substrate's.", "work_of_separation_J_per_m2": "The energy to part the interface into two relaxed slabs, with the film still strained.", "shortest_distance_across_A": "The shortest distance between an atom of the substrate and one of the film.", "interface_dipole_eV": "How far joining raises the film's levels against the substrate's, from where a common vacuum level puts them."}, "search": ["the learned potential PET-MAD, with D3's dispersion, relaxed 32 placings, and has a work of separation of 1.03 J/m² for this one, against its own bare slabs", "InAs ends, before relaxing and in one cell of its face, in InAs, InAs at 2.2 Å", "Y₃Al₅O₁₂ ends, before relaxing and in one cell of its face, in O, YAl at 0.4 Å, O₃ at 1.0 Å, Y₂Al₂O₄ at 1.6 Å (the cut goes through a plane of O₄, and leaves it partly filled, with O)"], "other_endings": [], "bonding": "shortest distance across 2.13 Å (O–In, the film's atom first); contacts within 1.17 times their covalent radii and 0.7 Å of both atoms' shortest: O–In 3.8 per nm² at 2.13–2.38 Å, Al–As 1.9 per nm² at 2.43–2.51 Å, Y–As 1.9 per nm² at 2.84–2.88 Å, Al–In 1.0 per nm² at 2.86 Å", "structure": {"cell_A": [[8.609, 6.088, 0.0], [-8.609, 6.088, 0.0], [0.0, 0.0, 57.6]], "symbols": "In As In As In As In As In As In As In As In As In As In As In As In As In As In As In As In As In As In As In As In As In As In As In As In As In As In As In As In As In As In As In As In As In As In As In As In As In As In As In As In As In As In As In As In As O Y Al O O O Y Y Al Al O O O O O O O O Al Al Al Al O O O O O O O O Y Y Al Al O O O O Y Y Al Al O O O O Y Y Al Al O O O O O O O O Al Al Al Al O O O O O O O O Y Y Al Al O O O O Y Y Al Al O O O O Y Y Al Al O O O O O O O O Al Al Al Al O O O O O O O O Y Y Al Al O O O O Y Y Al Al O O O O Y Y Al Al O O O O O O O O Al Al Al Al O O O O O O O O Y Y Al Al O O O O Y Y Al Al O O O O Y Y Al Al O O O O O O O O Al Al Al Al O O O O O O O O Y Y Al Al O O O Y Al O", "substrate_atoms": 88, "positions_from_the_learned_potential_A": [[-4.3, 6.52, 7.43], [-2.15, 7.81, 6.7], [-2.14, 9.12, 9.01], [4.31, 4.55, 9.14], [-4.3, 6.11, 11.29], [-2.15, 7.64, 11.23], [-2.15, 9.13, 13.41], [4.3, 4.57, 13.41], [8.61, 6.09, 15.56], [-2.15, 7.61, 15.56], [-2.15, 9.13, 17.71], [-0.0, 10.65, 17.71], [-4.3, 6.09, 19.86], [-2.15, 7.61, 19.86], [-2.15, 9.13, 22.01], [4.3, 4.57, 22.01], [-4.3, 5.95, 24.26], [-2.19, 7.53, 24.06], [-2.05, 9.09, 26.12], [4.32, 4.42, 26.16], [-4.28, 6.94, 28.37], [-1.76, 7.69, 28.2], [0.0, 0.43, 7.43], [2.16, 1.72, 6.7], [2.16, 3.03, 9.01], [0.01, 4.55, 9.14], [0.0, 0.02, 11.29], [2.16, 1.55, 11.23], [2.15, 3.04, 13.41], [0.0, 4.57, 13.41], [4.3, 6.09, 15.56], [-6.46, 7.61, 15.56], [2.15, 3.04, 17.71], [4.3, 4.57, 17.71], [0.0, 0.0, 19.86], [2.15, 1.52, 19.86], [2.15, 3.04, 22.01], [0.0, 4.57, 22.01], [-0.0, 0.06, 24.09], [-6.41, 7.55, 24.07], [1.99, 3.13, 26.04], [-0.05, 4.65, 26.53], [-0.05, 0.15, 27.92], [1.92, 1.96, 28.34], [0.0, 6.52, 7.43], [2.16, 7.81, 6.7], [2.16, 9.12, 9.01], [0.01, 10.64, 9.14], [0.0, 6.11, 11.29], [2.16, 7.64, 11.23], [2.15, 9.13, 13.41], [0.0, 10.65, 13.41], [-4.3, 6.09, 15.56], [2.15, 7.61, 15.56], [2.15, 9.13, 17.71], [-4.3, 4.57, 17.71], [0.0, 6.09, 19.86], [2.15, 7.61, 19.86], [2.15, 9.13, 22.01], [0.0, 10.65, 22.01], [-0.01, 6.08, 24.25], [2.17, 7.6, 24.18], [2.29, 9.02, 26.4], [0.12, 10.53, 26.12], [-0.03, 5.68, 29.11], [2.11, 7.37, 28.56], [4.31, 6.52, 7.43], [-2.15, 1.72, 6.7], [-2.14, 3.03, 9.01], [-4.3, 4.55, 9.14], [4.31, 6.11, 11.29], [-2.15, 1.55, 11.23], [-2.15, 3.04, 13.41], [-4.3, 4.57, 13.41], [-0.0, 6.09, 15.56], [6.46, 7.61, 15.56], [-2.15, 3.04, 17.71], [-0.0, 4.57, 17.71], [4.3, 6.09, 19.86], [-2.15, 1.52, 19.86], [-2.15, 3.04, 22.01], [-4.3, 4.57, 22.01], [4.34, 6.13, 24.11], [-2.15, 1.59, 24.24], [-2.2, 3.18, 26.4], [-4.34, 4.69, 26.58], [4.31, 6.22, 27.98], [6.46, 7.55, 28.51], [-1.78, 2.36, 50.9], [-3.1, 6.47, 50.61], [-3.07, 3.07, 50.07], [3.81, 9.26, 50.46], [0.2, 4.41, 50.21], [2.42, 2.71, 50.27], [0.2, 2.15, 50.09], [2.25, 4.9, 49.77], [0.35, 7.86, 49.55], [-6.0, 4.46, 49.83], [0.93, 11.05, 49.96], [1.92, 7.36, 49.82], [-3.48, 8.16, 49.55], [-2.57, 4.7, 49.53], [-1.04, 6.84, 49.64], [-4.99, 5.95, 49.68], [4.03, 6.17, 48.99], [7.62, 6.64, 48.89], [-0.4, 11.05, 48.72], [-5.22, 8.13, 48.86], [-0.8, 4.9, 48.78], [3.4, 7.91, 48.81], [2.83, 9.72, 48.26], [-0.13, 9.17, 48.55], [-0.61, 3.11, 48.09], [3.33, 3.76, 48.06], [1.86, 1.5, 47.94], [0.87, 5.37, 47.92], [-2.3, 10.47, 47.87], [5.24, 8.45, 48.28], [-2.0, 8.08, 47.79], [-4.1, 5.1, 47.65], [-1.71, 1.74, 47.85], [4.61, 4.99, 47.83], [-1.82, 5.6, 47.28], [-4.13, 7.34, 47.25], [2.71, 7.53, 47.04], [0.19, 11.32, 47.01], [1.36, 3.39, 46.7], [1.42, 9.46, 46.54], [1.37, 6.45, 46.63], [-7.18, 6.45, 46.67], [0.1, 7.6, 46.23], [-5.9, 5.34, 46.18], [4.58, 5.54, 46.11], [6.78, 7.35, 46.14], [4.61, 7.91, 45.67], [6.75, 4.91, 45.66], [-4.02, 7.97, 45.61], [-1.84, 4.91, 45.65], [-3.51, 4.26, 45.61], [-2.34, 8.58, 45.59], [0.94, 1.5, 45.41], [1.81, 5.28, 45.41], [3.37, 3.1, 45.25], [-0.61, 3.68, 45.25], [-0.09, 9.77, 44.74], [2.85, 9.19, 44.75], [-5.08, 4.91, 44.58], [-0.78, 1.87, 44.58], [-0.78, 7.96, 44.58], [3.53, 4.91, 44.58], [-1.46, 6.14, 44.41], [-4.4, 6.72, 44.41], [3.69, 6.73, 43.9], [7.67, 6.14, 43.9], [-2.49, 2.24, 43.75], [5.24, 4.54, 43.75], [-6.63, 5.52, 43.59], [0.78, 7.35, 43.59], [2.45, 1.87, 43.53], [0.31, 4.91, 43.53], [2.45, 7.95, 43.54], [0.3, 11.01, 43.54], [2.5, 4.3, 43.07], [0.25, 2.48, 43.07], [-1.63, 8.33, 42.9], [-4.23, 4.54, 42.9], [5.68, 6.43, 42.48], [-2.93, 6.44, 42.48], [-2.93, 9.47, 42.48], [-2.93, 3.39, 42.48], [-4.22, 8.33, 42.06], [-1.63, 4.54, 42.06], [0.25, 10.39, 41.88], [2.5, 8.57, 41.88], [0.31, 7.96, 41.43], [-6.16, 4.91, 41.43], [0.3, 1.86, 41.42], [2.45, 4.92, 41.42], [0.77, 5.51, 41.36], [-6.63, 7.35, 41.36], [5.24, 8.32, 41.21], [6.12, 4.55, 41.21], [7.67, 6.73, 41.06], [3.69, 6.14, 41.06], [-4.39, 6.14, 40.55], [-1.46, 6.72, 40.55], [-0.78, 4.91, 40.38], [3.53, 7.96, 40.38], [-0.78, 11.0, 40.38], [-5.08, 7.95, 40.38], [2.84, 3.68, 40.21], [-0.09, 3.1, 40.21], [-0.61, 9.18, 39.7], [3.37, 9.77, 39.7], [1.81, 7.59, 39.55], [0.94, 11.36, 39.55], [-2.33, 4.31, 39.4], [-3.53, 8.56, 39.4], [-1.86, 1.87, 39.33], [4.61, 4.91, 39.33], [-1.85, 7.96, 39.34], [-4.0, 4.91, 39.34], [6.8, 5.53, 38.87], [4.56, 7.34, 38.88], [-5.94, 7.58, 38.7], [0.08, 5.29, 38.7], [1.38, 9.48, 38.28], [1.38, 3.39, 38.28], [-7.24, 6.44, 38.28], [1.38, 6.43, 38.28], [0.08, 1.49, 37.86], [2.67, 5.29, 37.86], [-4.05, 5.52, 37.69], [-1.8, 7.35, 37.69], [-4.0, 7.95, 37.23], [-1.86, 4.91, 37.23], [4.6, 7.96, 37.22], [6.76, 4.91, 37.22], [5.08, 4.31, 37.17], [-2.33, 2.47, 37.17], [0.94, 7.59, 37.01], [-6.8, 5.28, 37.01], [3.37, 9.19, 36.86], [-0.61, 9.77, 36.86], [-0.09, 3.68, 36.35], [2.85, 3.1, 36.35], [3.53, 4.91, 36.18], [-0.78, 7.96, 36.18], [-0.78, 1.87, 36.18], [-5.08, 4.91, 36.18], [7.15, 6.14, 36.01], [4.21, 6.72, 36.01], [-4.94, 6.74, 35.52], [-0.92, 6.14, 35.52], [-2.47, 8.33, 35.38], [-3.36, 4.55, 35.4], [1.99, 5.53, 35.13], [0.77, 1.25, 35.16], [2.42, 7.92, 35.16], [0.3, 11.0, 35.12], [2.43, 1.88, 35.13], [0.32, 4.92, 35.13], [2.49, 10.38, 34.71], [0.26, 8.56, 34.64], [-1.63, 2.23, 34.52], [4.44, 4.58, 34.53], [-2.93, 6.44, 34.12], [5.71, 6.42, 34.16], [-2.89, 3.4, 34.14], [-2.93, 9.49, 34.13], [4.41, 8.33, 33.8], [-1.64, 10.61, 33.63], [0.2, 4.32, 33.47], [2.5, 2.58, 33.53], [0.29, 1.94, 32.95], [2.26, 4.94, 32.75], [0.29, 7.94, 32.97], [-6.15, 4.92, 33.08], [0.75, 11.5, 32.92], [2.0, 7.37, 32.88], [-3.41, 8.33, 32.87], [-2.49, 4.57, 32.89], [-1.02, 6.79, 32.68], [-4.86, 6.06, 32.76], [4.22, 6.22, 32.08], [7.08, 6.68, 32.06], [-0.81, 11.03, 31.92], [-5.11, 8.0, 32.03], [-0.82, 4.87, 31.93], [3.65, 8.02, 32.2], [2.81, 9.68, 31.94], [-0.08, 9.14, 31.7], [-0.85, 3.08, 31.4], [3.53, 3.7, 31.36], [1.84, 1.43, 31.44], [0.77, 5.3, 31.06], [-2.25, 10.35, 30.95], [4.94, 8.63, 31.08], [-2.09, 7.98, 31.02], [-3.87, 4.89, 31.04], [-2.04, 1.92, 30.96], [4.79, 4.83, 31.21], [-1.81, 5.55, 30.47], [-4.12, 7.22, 30.59], [0.28, 11.49, 30.16], [1.48, 9.61, 30.19], [-6.86, 6.44, 30.14], [-5.72, 5.14, 29.75]], "relaxed_positions_A": [[-4.3, 6.52, 7.43], [-2.15, 7.81, 6.7], [-2.14, 9.12, 9.01], [4.31, 4.55, 9.14], [-4.3, 6.11, 11.29], [-2.15, 7.64, 11.23], [-2.15, 9.13, 13.41], [4.3, 4.57, 13.41], [8.61, 6.09, 15.56], [-2.15, 7.61, 15.56], [-2.15, 9.13, 17.71], [0.0, 10.65, 17.71], [-4.3, 6.09, 19.86], [-2.15, 7.61, 19.86], [-2.15, 9.13, 22.01], [4.3, 4.57, 22.01], [-4.29, 5.94, 24.28], [-2.2, 7.54, 24.07], [-2.05, 9.11, 26.15], [4.29, 4.42, 26.17], [-4.33, 7.01, 28.43], [-1.79, 7.65, 28.2], [0.0, 0.43, 7.43], [2.16, 1.72, 6.7], [2.16, 3.03, 9.01], [0.01, 4.55, 9.14], [0.0, 0.02, 11.29], [2.16, 1.55, 11.23], [2.15, 3.04, 13.41], [0.0, 4.57, 13.41], [4.3, 6.09, 15.56], [-6.46, 7.61, 15.56], [2.15, 3.04, 17.71], [4.3, 4.57, 17.71], [0.0, 0.0, 19.86], [2.15, 1.52, 19.86], [2.15, 3.04, 22.01], [0.0, 4.57, 22.01], [-0.01, 0.06, 24.11], [-6.41, 7.54, 24.06], [1.97, 3.1, 26.03], [-0.04, 4.68, 26.53], [-0.09, 0.14, 27.98], [1.86, 2.01, 28.38], [0.0, 6.52, 7.43], [2.16, 7.81, 6.7], [2.16, 9.12, 9.01], [0.01, 10.64, 9.14], [0.0, 6.11, 11.29], [2.16, 7.64, 11.23], [2.15, 9.13, 13.41], [0.0, 10.65, 13.41], [-4.3, 6.09, 15.56], [2.15, 7.61, 15.56], [2.15, 9.13, 17.71], [-4.3, 4.57, 17.71], [0.0, 6.09, 19.86], [2.15, 7.61, 19.86], [2.15, 9.13, 22.01], [0.0, 10.65, 22.01], [-0.02, 6.08, 24.25], [2.15, 7.6, 24.17], [2.28, 9.03, 26.39], [0.12, 10.55, 26.14], [-0.03, 5.67, 29.15], [2.06, 7.39, 28.54], [4.31, 6.52, 7.43], [-2.15, 1.72, 6.7], [-2.14, 3.03, 9.01], [-4.3, 4.55, 9.14], [4.31, 6.11, 11.29], [-2.15, 1.55, 11.23], [-2.15, 3.04, 13.41], [-4.3, 4.57, 13.41], [0.0, 6.09, 15.56], [6.46, 7.61, 15.56], [-2.15, 3.04, 17.71], [0.0, 4.57, 17.71], [4.3, 6.09, 19.86], [-2.15, 1.52, 19.86], [-2.15, 3.04, 22.01], [-4.3, 4.57, 22.01], [4.33, 6.11, 24.12], [-2.16, 1.59, 24.24], [-2.2, 3.21, 26.38], [-4.35, 4.71, 26.62], [4.28, 6.26, 27.95], [6.42, 7.59, 28.51], [-1.78, 2.36, 50.92], [-3.09, 6.47, 50.64], [-3.07, 3.07, 50.1], [3.81, 9.26, 50.49], [0.21, 4.41, 50.23], [2.43, 2.71, 50.29], [0.21, 2.15, 50.11], [2.25, 4.91, 49.8], [0.36, 7.86, 49.58], [-6.0, 4.47, 49.86], [0.94, 11.05, 49.99], [1.93, 7.36, 49.85], [-3.48, 8.16, 49.58], [-2.56, 4.71, 49.55], [-1.04, 6.85, 49.67], [-4.98, 5.95, 49.7], [4.04, 6.17, 49.02], [7.63, 6.64, 48.92], [-0.39, 11.05, 48.74], [-5.22, 8.13, 48.89], [-0.8, 4.9, 48.8], [3.4, 7.91, 48.84], [2.84, 9.72, 48.29], [-0.13, 9.17, 48.57], [-0.6, 3.11, 48.12], [3.34, 3.76, 48.08], [1.86, 1.5, 47.97], [0.88, 5.37, 47.95], [-2.29, 10.47, 47.9], [5.25, 8.45, 48.31], [-2.0, 8.08, 47.82], [-4.09, 5.11, 47.67], [-1.7, 1.74, 47.87], [4.62, 4.99, 47.86], [-1.81, 5.6, 47.3], [-4.12, 7.35, 47.28], [2.72, 7.53, 47.07], [0.2, 11.32, 47.04], [1.36, 3.39, 46.73], [1.42, 9.46, 46.57], [1.38, 6.45, 46.66], [-7.17, 6.46, 46.7], [0.1, 7.6, 46.26], [-5.9, 5.34, 46.21], [4.58, 5.54, 46.13], [6.79, 7.36, 46.16], [4.62, 7.91, 45.7], [6.76, 4.91, 45.69], [-4.01, 7.97, 45.64], [-1.84, 4.91, 45.67], [-3.51, 4.26, 45.64], [-2.34, 8.58, 45.62], [0.94, 1.5, 45.43], [1.82, 5.28, 45.43], [3.37, 3.1, 45.28], [-0.61, 3.68, 45.28], [-0.09, 9.77, 44.77], [2.85, 9.19, 44.77], [-5.07, 4.91, 44.6], [-0.77, 1.87, 44.6], [-0.77, 7.96, 44.6], [3.53, 4.91, 44.6], [-1.45, 6.15, 44.43], [-4.39, 6.72, 44.43], [3.69, 6.73, 43.92], [7.68, 6.14, 43.92], [-2.48, 2.24, 43.77], [5.25, 4.55, 43.77], [-6.63, 5.52, 43.62], [0.78, 7.35, 43.62], [2.45, 1.87, 43.56], [0.31, 4.91, 43.55], [2.46, 7.95, 43.56], [0.31, 11.01, 43.56], [2.51, 4.3, 43.1], [0.26, 2.48, 43.1], [-1.63, 8.33, 42.92], [-4.22, 4.54, 42.92], [5.69, 6.44, 42.5], [-2.92, 6.44, 42.5], [-2.92, 9.47, 42.5], [-2.92, 3.4, 42.5], [-4.22, 8.33, 42.08], [-1.63, 4.54, 42.09], [0.26, 10.39, 41.91], [2.51, 8.57, 41.91], [0.31, 7.96, 41.45], [-6.16, 4.91, 41.45], [0.31, 1.86, 41.45], [2.46, 4.92, 41.44], [0.78, 5.51, 41.39], [-6.63, 7.35, 41.39], [5.25, 8.32, 41.24], [6.12, 4.55, 41.23], [7.68, 6.73, 41.08], [3.7, 6.14, 41.08], [-4.39, 6.14, 40.58], [-1.46, 6.72, 40.58], [-0.77, 4.91, 40.41], [3.53, 7.96, 40.41], [-0.77, 11.0, 40.41], [-5.08, 7.96, 40.41], [2.85, 3.68, 40.24], [-0.08, 3.1, 40.24], [-0.61, 9.18, 39.73], [3.37, 9.77, 39.73], [1.82, 7.59, 39.58], [0.94, 11.36, 39.58], [-2.32, 4.31, 39.42], [-3.53, 8.56, 39.42], [-1.85, 1.87, 39.36], [4.62, 4.91, 39.36], [-1.85, 7.96, 39.37], [-4.0, 4.91, 39.37], [6.81, 5.53, 38.9], [4.56, 7.34, 38.9], [-5.94, 7.58, 38.73], [0.09, 5.29, 38.73], [1.38, 9.48, 38.31], [1.38, 3.39, 38.31], [-7.23, 6.44, 38.31], [1.38, 6.43, 38.31], [0.08, 1.49, 37.89], [2.68, 5.29, 37.89], [-4.05, 5.52, 37.71], [-1.8, 7.35, 37.71], [-3.99, 7.96, 37.26], [-1.85, 4.91, 37.26], [4.61, 7.96, 37.25], [6.76, 4.91, 37.25], [5.09, 4.31, 37.19], [-2.32, 2.47, 37.19], [0.94, 7.59, 37.04], [-6.79, 5.28, 37.04], [3.37, 9.19, 36.89], [-0.61, 9.77, 36.89], [-0.09, 3.68, 36.38], [2.85, 3.1, 36.38], [3.53, 4.91, 36.21], [-0.77, 7.96, 36.21], [-0.77, 1.87, 36.21], [-5.07, 4.91, 36.21], [7.16, 6.15, 36.04], [4.22, 6.72, 36.04], [-4.93, 6.74, 35.54], [-0.91, 6.14, 35.54], [-2.47, 8.33, 35.4], [-3.36, 4.56, 35.42], [1.99, 5.54, 35.15], [0.77, 1.25, 35.19], [2.42, 7.92, 35.19], [0.31, 11.0, 35.15], [2.43, 1.88, 35.16], [0.33, 4.92, 35.16], [2.49, 10.38, 34.74], [0.26, 8.56, 34.66], [-1.62, 2.23, 34.54], [4.44, 4.58, 34.56], [-2.93, 6.44, 34.15], [5.71, 6.42, 34.2], [-2.88, 3.4, 34.17], [-2.92, 9.49, 34.16], [4.42, 8.33, 33.83], [-1.64, 10.62, 33.64], [0.21, 4.32, 33.5], [2.5, 2.59, 33.55], [0.29, 1.95, 32.97], [2.27, 4.94, 32.77], [0.29, 7.94, 33.0], [-6.14, 4.92, 33.11], [0.76, 11.49, 32.94], [2.0, 7.38, 32.9], [-3.4, 8.34, 32.9], [-2.49, 4.57, 32.91], [-1.01, 6.79, 32.7], [-4.86, 6.07, 32.79], [4.23, 6.22, 32.11], [7.1, 6.69, 32.06], [-0.79, 11.03, 31.93], [-5.11, 8.0, 32.06], [-0.81, 4.89, 31.97], [3.66, 8.02, 32.23], [2.83, 9.69, 31.96], [-0.07, 9.15, 31.72], [-0.85, 3.1, 31.42], [3.54, 3.7, 31.39], [1.85, 1.43, 31.46], [0.78, 5.31, 31.09], [-2.23, 10.36, 30.95], [4.94, 8.63, 31.11], [-2.08, 7.99, 31.05], [-3.86, 4.89, 31.06], [-2.04, 1.93, 30.97], [4.82, 4.81, 31.29], [-1.8, 5.56, 30.49], [-4.11, 7.23, 30.62], [0.28, 11.49, 30.18], [1.5, 9.61, 30.22], [-6.86, 6.44, 30.16], [-5.71, 5.16, 29.77]], "largest_force_eV_per_A": 0.028}, "notes_on_the_results": {"warnings": ["Y₃Al₅O₁₂'s bare levels, and so the dipole, are those of its partly filled plane, and may be far from a real surface's. So may the line-up, where the crystals hardly bond.", "Alone, the slab of Y₃Al₅O₁₂ has rearranged, moving an atom of O by 2.9 Å. Its bare levels are that slab's, and the work is measured against it.", "The joined cell is the search's own, and wasn't started again from the lower bare film, so it may not be the lowest. A lower one would have a higher work, and could have another line-up and dipole.", "The comparison with measurements had each search's own bare slabs and joined cell, so it doesn't test a work that is found this way.", "The comparison with measurements had no search of the whole zone, and took every spin–orbit shift from r²SCAN, so it doesn't test how the edges of InAs are found here."]}, "run_times": ["structure search with the learned potential PET-MAD and D3 (288 atoms): 1,308 s on 16 vCPUs (AMD EPYC).", "r²SCAN+rVV10 potentials and edges of a bulk crystal in our DFT code, 2 runs (2 to 80 atoms): 4 to 13 s each on 16 vCPUs (AMD EPYC).", "HSE06 band edges of a bulk crystal in our DFT code (2 atoms): 6 s on 16 vCPUs (AMD EPYC).", "HSE06 band edges of a bulk crystal in our DFT code (80 atoms): 28 s on 60 vCPUs (AMD EPYC).", "r²SCAN+rVV10 relaxation of a slab in our DFT code, 3 runs (88 to 288 atoms): 124 to 1,652 s each on 16 vCPUs (AMD EPYC, Intel Xeon).", "r²SCAN+rVV10 single point of a slab in our DFT code, 3 runs (88 to 288 atoms): 63 to 430 s each on 16 vCPUs (AMD EPYC, Intel Xeon).", "r²SCAN+rVV10 relaxation of the film that starts from the table's slab in our DFT code (200 atoms): 377 s on 16 vCPUs (Intel Xeon).", "r²SCAN+rVV10 single point of the film that starts from the table's slab in our DFT code (200 atoms): 67 s on 16 vCPUs (Intel Xeon).", "HSE06 band edges of InAs, at listed points and over the zone, in our DFT code (2 atoms): 9 s on 16 vCPUs (AMD EPYC).", "HSE06 band edges of InAs over the zone, without and with spin–orbit coupling, each started from r²SCAN, in our DFT code (2 atoms): 99 s on 16 vCPUs (Intel Xeon).", "HSE06 band edges of Y₃Al₅O₁₂, at listed points and over the zone, in our DFT code (80 atoms): 61 s on 16 vCPUs (AMD EPYC)."]}